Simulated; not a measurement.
{"material": "C2/c NdNbO₄(22-1) on P-3m1 La₂O₃(0001)", "family": "junctions of semiconductors and insulators", "design": {"substrate": "La2O3", "film": "NdNbO4", "fit": 1}, "method": "One abrupt interface between two stoichiometric slabs in vacuum, at 0 K, with the film strained to the substrate. Indices are on the axes of each space group's standard setting. Each crystal was relaxed beforehand in r²SCAN+rVV10 in VASP. The learned potential PET-MAD ranked its faces and endings, and with D3 chose the arrangement, and but for magnetic metals and some other magnets set the film's thinning and inner displacements and each slab's far face, which DFT holds as they are. r²SCAN+rVV10 in our DFT code (PAW, 480 eV, dipole correction) relaxed up to 6 Å on each side of the interface, and the same atoms of each slab alone, for up to three pairs of endings. The values are those of the pair with the highest work of separation less the cost of its two cuts, which is the potential's less what the bare slabs gain in DFT. Band edges are those of the unstrained bulk crystals in HSE06, plus any spin–orbit shift from r²SCAN in VASP, lined up by the atoms' potentials in each slab's middle, and followed to the interface along any field there.", "check_against_measurements": {"summary": "The valence offsets were compared with published measurements on 103 pairs, whatever face was measured, and the conduction offsets on 40, many of them derived from measured gaps. They were 0.91 and 0.93 eV off (root mean square). Half of the valence offsets were within 0.38 eV, but 19 missed by over 1 eV, and the worst by 3.9 eV. Sorted afterwards, those with a face that is said to be made neutral by a partly filled plane, or with a warning of a field, did no better than predicting no change, and those with a gap of over 6 eV were about 1.2 eV off. The work and the dipole are unchecked. About a fifth of the library was added after this comparison: most of its magnets, ordered alloys and semimetals, every crystal of over 24 atoms, and those with Pr, Nd or a noble gas.", "properties": {"valence offset": {"bar": "missed, with a mean error in a change of 0.92 eV, against a bar of 0.35 and 1.76 for predicting no change", "least_change_taken_as_resolved": "0.95 eV"}, "conduction offset": {"bar": "missed, with a mean error in a change of 0.70 eV, against a bar of 0.35 and 1.42 for predicting no change", "least_change_taken_as_resolved": "0.95 eV"}}}, "warnings": ["The 4f electrons of Nd are held in the core, as for a trivalent atom, by pslibrary's PAW files with an added f projector that was set by agreement with VASP.", "In real NdNbO₄, 4f levels can lie inside this gap, which may then be narrower by half an eV or more, and neither code has them.", "Nothing tests how far the two crystals would react in time, or whether this interface could be grown. Other faces, endings or oxygen contents can give very different values."], "caution": "Some of these results are doubtful; see the notes after them.", "substrate": {"formula": "La2O3", "space_group": "P-3m1", "lattice_lengths_A": [3.924, 3.924, 6.077], "face": "(0001)", "cells_in_the_ending": 1, "outer_planes_before_relaxing": "O, La at 0.7 Å, O at 2.1 Å", "on_the_relaxed_bare_face": "each element's outermost atom lies at a depth of 0.0 Å for O and 0.6 Å for La", "hse06_gap_eV": 5.27, "r2scan_rvv10_gap_without_spin_orbit_coupling_eV": 4.18, "spin_orbit_coupling_included": true, "bare_ionisation_energy_eV": 6.37, "bare_electron_affinity_eV": 1.09}, "film": {"formula": "NdNbO4", "space_group": "C2/c", "lattice_lengths_A": [7.228, 11.286, 5.157], "face": "(22-1)", "cells_in_the_ending": 1, "outer_planes_before_relaxing": "O, O₃ at 1.1 Å, Nd₂Nb₂ at 1.7 Å, O₃ at 2.3 Å", "on_the_relaxed_bare_face": "each element's outermost atom lies at a depth of 0.0 Å for O, 1.6 Å for Nb and 1.8 Å for Nd", "note": "The lattice lengths are the unstrained crystal's, and the bare levels the strained film's.", "hse06_gap_eV": 5.18, "r2scan_rvv10_gap_without_spin_orbit_coupling_eV": 4.12, "spin_orbit_coupling_included": true, "bare_ionisation_energy_eV": 7.83, "bare_electron_affinity_eV": 2.64}, "fit": "1 cell of NdNbO₄(22-1) on 4 of La₂O₃(0001), with [1-10] along [1-100], in 53.3 Å² and 132 atoms; the film is strained by +2.8% and −0.5% in the plane and −0.3% along its normal", "values": {"valence_offset_eV": -0.55, "conduction_offset_eV": -0.64, "work_of_separation_J_per_m2": 1.77, "shortest_distance_across_A": 2.17, "interface_dipole_eV": 0.91, "alignment": "staggered (type II), with the lower conduction edge in NdNbO₄ and the higher valence edge in La₂O₃"}, "standard_errors": {}, "definitions": {"valence_offset_eV": "The film's valence edge less the substrate's.", "conduction_offset_eV": "The film's conduction edge less the substrate's.", "work_of_separation_J_per_m2": "The energy to part the interface into two relaxed slabs, with the film still strained.", "shortest_distance_across_A": "The shortest distance between an atom of the substrate and one of the film.", "interface_dipole_eV": "How far joining raises the film's levels against the substrate's, from where a common vacuum level puts them."}, "search": ["the learned potential PET-MAD, with D3's dispersion, relaxed 32 placings, and has a work of separation of 1.73 J/m² for this one", "La₂O₃ ends, before relaxing and in one cell of its face, in O, La at 0.7 Å, O at 2.1 Å", "NdNbO₄ ends, before relaxing and in one cell of its face, in O, O₃ at 1.1 Å, Nd₂Nb₂ at 1.7 Å, O₃ at 2.3 Å", "the potential has no spin, and was given La in place of Nd"], "other_endings": [], "bonding": "shortest distance across 2.17 Å (Nb–O, the film's atom first); contacts within 1.17 times their covalent radii and 0.7 Å of both atoms' shortest: Nb–O 1.9 per nm² at 2.17 Å, Nd–O 3.7 per nm² at 2.35 Å, O–La 9.4 per nm² at 2.49–2.77 Å", "structure": {"cell_A": [[0.0, 6.797, 0.0], [-7.848, 0.0, 0.0], [0.0, 0.0, 50.4]], "symbols": "O La O La O O La O La O O La O La O O La O La O O La O La O O La O La O O La O La O O La O La O O La O La O O La O La O O La O La O O La O La O O O O O Nb Nd Nd Nb O O O O O O O O Nb Nd Nd Nb O O O O O O O O Nb Nd Nd Nb O O O O O O O O Nb Nd Nd Nb O O O O O O O O Nb Nd Nd Nb O O O O O O O O Nb Nd Nd Nb O O O O", "substrate_atoms": 60, "positions_from_the_learned_potential_A": [[-3.93, 2.26, 7.12], [-1.96, 1.13, 7.74], [-3.92, 0.01, 9.28], [-3.93, 2.26, 10.77], [-1.96, 1.13, 11.45], [-3.92, 2.27, 13.21], [-1.96, 1.13, 13.87], [-3.92, 0.0, 15.36], [-3.92, 2.27, 16.85], [-1.96, 1.13, 17.51], [-3.91, 2.28, 19.36], [-2.0, 1.12, 19.97], [-4.31, 6.57, 21.4], [-3.93, 2.44, 23.08], [-2.1, 1.25, 22.32], [-5.89, 5.66, 7.12], [-3.93, 4.53, 7.74], [-5.88, 3.4, 9.28], [-5.89, 5.66, 10.77], [-3.92, 4.53, 11.45], [-5.89, 5.66, 13.21], [-3.92, 4.53, 13.87], [-5.89, 3.4, 15.36], [-5.89, 5.66, 16.85], [-3.92, 4.53, 17.51], [-5.89, 5.62, 19.22], [-3.92, 4.58, 19.98], [-5.73, 3.37, 21.71], [-5.79, 5.7, 23.06], [-3.72, 4.73, 23.82], [-0.0, 2.26, 7.12], [-5.89, 1.13, 7.74], [-7.85, 0.01, 9.28], [-0.0, 2.26, 10.77], [-5.88, 1.13, 11.45], [-0.0, 2.27, 13.21], [-5.89, 1.13, 13.87], [0.0, 0.0, 15.36], [-0.0, 2.27, 16.85], [-5.89, 1.13, 17.51], [-0.01, 2.26, 19.46], [-5.85, 1.04, 19.97], [-7.53, 6.64, 21.64], [-7.84, 2.27, 22.85], [-5.86, 1.19, 23.95], [-1.96, 5.66, 7.12], [-0.0, 4.53, 7.74], [-1.96, 3.4, 9.28], [-1.96, 5.66, 10.77], [-7.85, 4.53, 11.45], [-1.96, 5.66, 13.21], [-0.0, 4.53, 13.87], [-1.96, 3.4, 15.36], [-1.96, 5.66, 16.85], [-0.0, 4.53, 17.51], [-1.96, 5.7, 19.27], [-0.02, 4.57, 19.96], [-1.75, 3.93, 21.64], [-1.72, 5.76, 23.13], [-7.65, 4.35, 23.97], [-0.59, 0.57, 43.28], [-5.92, 5.65, 42.35], [-0.14, 3.31, 42.21], [-4.68, 3.07, 42.04], [-6.31, 4.0, 41.67], [-4.53, 0.72, 41.58], [-2.34, 4.05, 41.53], [-0.53, 0.88, 41.58], [-2.24, 1.73, 41.19], [-6.6, 1.34, 40.86], [-0.96, 5.94, 40.89], [-3.95, 5.53, 40.29], [-6.57, 4.16, 39.83], [-2.0, 3.66, 39.26], [-4.08, 1.31, 39.25], [-0.69, 1.16, 38.85], [-2.37, 1.94, 38.61], [-0.35, 5.5, 38.57], [-6.27, 2.15, 38.48], [-4.26, 5.68, 38.45], [-5.95, 6.48, 38.08], [-2.59, 6.31, 37.83], [-4.55, 3.96, 37.84], [-7.79, 3.52, 37.15], [-2.6, 2.12, 36.77], [-5.75, 1.67, 36.15], [-7.83, 6.07, 36.14], [-4.42, 5.99, 35.84], [-6.13, 6.74, 35.56], [-4.15, 3.49, 35.47], [-2.18, 0.17, 35.42], [-0.2, 3.72, 35.33], [-1.91, 4.47, 35.05], [-6.35, 4.4, 34.75], [-0.57, 1.99, 34.74], [-3.72, 1.55, 34.12], [-6.38, 0.15, 33.74], [-1.67, 6.5, 33.12], [-3.76, 4.09, 33.11], [-0.35, 4.02, 32.81], [-2.05, 4.77, 32.53], [-0.07, 1.52, 32.44], [-5.95, 5.0, 32.39], [-3.97, 1.75, 32.3], [-5.68, 2.5, 32.02], [-2.27, 2.43, 31.72], [-4.35, 0.02, 31.71], [-7.49, 6.37, 31.09], [-2.3, 4.97, 30.71], [-5.47, 4.49, 30.03], [-7.55, 2.16, 30.03], [-4.11, 2.0, 29.77], [-5.82, 2.76, 29.47], [-3.82, 6.31, 29.34], [-1.9, 3.03, 29.3], [-7.72, 6.56, 29.25], [-1.59, 0.54, 28.88], [-5.98, 0.39, 28.74], [-0.2, 4.82, 28.73], [-3.39, 4.42, 27.84], [-6.07, 2.96, 27.64], [-1.24, 2.53, 27.0], [-3.42, 0.32, 26.9], [-7.76, 6.75, 26.91], [-1.59, 0.77, 26.47], [-7.63, 4.41, 26.34], [-5.56, 1.04, 26.3], [-3.67, 4.58, 25.98], [-5.4, 5.41, 25.81], [-1.92, 5.36, 25.65], [-3.92, 2.78, 25.54], [-1.17, 1.06, 24.71]], "relaxed_positions_A": [[-3.93, 2.26, 7.12], [-1.96, 1.13, 7.74], [-3.92, 0.01, 9.28], [-3.93, 2.26, 10.77], [-1.96, 1.13, 11.45], [-3.92, 2.27, 13.21], [-1.96, 1.13, 13.87], [-3.92, 0.0, 15.36], [-3.92, 2.27, 16.85], [-1.96, 1.13, 17.51], [-3.91, 2.28, 19.38], [-1.99, 1.12, 19.99], [-4.31, 6.58, 21.44], [-3.94, 2.38, 23.09], [-2.11, 1.22, 22.33], [-5.89, 5.66, 7.12], [-3.93, 4.53, 7.74], [-5.88, 3.4, 9.28], [-5.89, 5.66, 10.77], [-3.92, 4.53, 11.45], [-5.89, 5.66, 13.21], [-3.92, 4.53, 13.87], [-5.89, 3.4, 15.36], [-5.89, 5.66, 16.85], [-3.92, 4.53, 17.51], [-5.89, 5.62, 19.23], [-3.92, 4.58, 20.0], [-5.75, 3.36, 21.71], [-5.81, 5.67, 23.09], [-3.75, 4.67, 23.82], [-0.0, 2.26, 7.12], [-5.89, 1.13, 7.74], [-7.85, 0.01, 9.28], [-0.0, 2.26, 10.77], [-5.88, 1.13, 11.45], [0.0, 2.27, 13.21], [-5.89, 1.13, 13.87], [0.0, 0.0, 15.36], [0.0, 2.27, 16.85], [-5.89, 1.13, 17.51], [-0.0, 2.26, 19.46], [-5.85, 1.05, 19.99], [-7.54, 6.62, 21.64], [-7.86, 2.25, 22.88], [-5.87, 1.16, 23.98], [-1.96, 5.66, 7.12], [-0.0, 4.53, 7.74], [-1.96, 3.4, 9.28], [-1.96, 5.66, 10.77], [-7.85, 4.53, 11.45], [-1.96, 5.66, 13.21], [0.0, 4.53, 13.87], [-1.96, 3.4, 15.36], [-1.96, 5.66, 16.85], [0.0, 4.53, 17.51], [-1.96, 5.7, 19.28], [-0.01, 4.57, 19.97], [-1.75, 3.89, 21.63], [-1.75, 5.74, 23.14], [-7.68, 4.34, 23.98], [-0.56, 0.58, 43.17], [-5.89, 5.66, 42.23], [-0.1, 3.32, 42.09], [-4.65, 3.09, 41.92], [-6.28, 4.02, 41.56], [-4.5, 0.74, 41.46], [-2.31, 4.06, 41.42], [-0.5, 0.89, 41.46], [-2.21, 1.75, 41.08], [-6.56, 1.35, 40.74], [-0.93, 5.96, 40.77], [-3.92, 5.54, 40.17], [-6.54, 4.17, 39.72], [-1.97, 3.67, 39.14], [-4.04, 1.32, 39.13], [-0.66, 1.17, 38.73], [-2.34, 1.96, 38.49], [-0.32, 5.52, 38.45], [-6.24, 2.16, 38.36], [-4.23, 5.69, 38.33], [-5.92, 6.49, 37.96], [-2.55, 6.32, 37.71], [-4.51, 3.97, 37.73], [-7.76, 3.53, 37.03], [-2.57, 2.13, 36.65], [-5.72, 1.69, 36.03], [-7.8, 6.08, 36.02], [-4.39, 6.01, 35.73], [-6.09, 6.76, 35.44], [-4.11, 3.51, 35.35], [-2.15, 0.19, 35.3], [-0.17, 3.73, 35.21], [-1.87, 4.48, 34.93], [-6.32, 4.41, 34.63], [-0.54, 2.01, 34.62], [-3.69, 1.56, 34.0], [-6.34, 0.16, 33.62], [-1.64, 6.51, 33.0], [-3.72, 4.11, 32.99], [-0.32, 4.04, 32.7], [-2.02, 4.78, 32.41], [-0.04, 1.54, 32.32], [-5.92, 5.01, 32.27], [-3.94, 1.76, 32.18], [-5.65, 2.51, 31.9], [-2.24, 2.44, 31.6], [-4.31, 0.04, 31.59], [-7.46, 6.39, 30.97], [-2.27, 4.99, 30.59], [-5.45, 4.53, 29.95], [-7.53, 2.21, 29.97], [-4.08, 2.02, 29.66], [-5.81, 2.8, 29.38], [-3.79, 6.34, 29.27], [-1.89, 3.05, 29.24], [-7.71, 6.57, 29.15], [-1.59, 0.58, 28.83], [-5.95, 0.39, 28.67], [-0.21, 4.82, 28.66], [-3.4, 4.42, 27.85], [-6.1, 2.97, 27.54], [-1.24, 2.58, 26.96], [-3.43, 0.34, 26.93], [-7.75, 6.79, 26.85], [-1.62, 0.82, 26.47], [-7.64, 4.46, 26.33], [-5.54, 1.02, 26.3], [-3.7, 4.54, 25.98], [-5.41, 5.4, 25.82], [-1.95, 5.35, 25.67], [-3.92, 2.73, 25.55], [-1.25, 1.06, 24.69]], "largest_force_eV_per_A": 0.026}, "notes_on_the_results": {"warnings": ["In the slab of NdNbO₄, the elements' potentials have shifted from the bulk's by amounts that differ by 0.29 eV, and their mean places its edges.", "The joined cell has rearranged, moving an atom of O in La₂O₃ by 1.3 Å, and another search could end elsewhere."]}, "run_times": ["structure search with the learned potential PET-MAD and D3 (132 atoms): 426 s on 16 vCPUs (AMD EPYC).", "r²SCAN+rVV10 potentials and edges of a bulk crystal in our DFT code, 2 runs (5 to 12 atoms): 6 to 11 s each on 16 vCPUs (AMD EPYC, Intel Xeon).", "HSE06 band edges of a bulk crystal in our DFT code (5 atoms): 7 s on 16 vCPUs (AMD EPYC).", "HSE06 band edges of a bulk crystal in our DFT code (12 atoms): 70 s on 16 vCPUs (AMD EPYC).", "r²SCAN+rVV10 relaxation of a slab in our DFT code, 3 runs (60 to 132 atoms): 39 to 392 s each on 16 vCPUs (AMD EPYC).", "r²SCAN+rVV10 single point of a slab in our DFT code, 3 runs (60 to 132 atoms): 20 to 409 s each on 16 vCPUs (AMD EPYC, Intel Xeon)."]}